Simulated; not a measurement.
{"material": "P3₁21 GeO₂(10-11) on Pnma SrV₂O₆(001)", "family": "junctions of semiconductors and insulators", "design": {"substrate": "SrV2O6", "film": "GeO2 P3_121", "fit": 1}, "method": "One abrupt interface between two stoichiometric slabs in vacuum, at 0 K, with the film strained to the substrate. Indices are on the axes of each space group's standard setting. Each crystal was relaxed beforehand in r²SCAN+rVV10 in VASP. The learned potential PET-MAD ranked its faces and endings, and with D3 chose the arrangement, and but for magnetic metals and some other magnets set the film's thinning and inner displacements and each slab's far face, which DFT holds as they are. r²SCAN+rVV10 in our DFT code (PAW, 480 eV, dipole correction) relaxed up to 6 Å on each side of the interface, and the same atoms of each slab alone, for up to three pairs of endings. The values are those of the pair with the highest work of separation less the cost of its two cuts, which is the potential's less what the bare slabs gain in DFT. That pair's bare film is then compared, by its shape, with a table, made once beforehand, of the substrates that this library's calculations relaxed for the same cut of its face. Here the most like of them lies clearly above the lowest in a cell that tiles this one, of those with no more paired anions. So the film is also started from that lowest slab, strained to fit, and relaxed and run in the same way as the search's. It ends 0.25 J/m² lower, so the work of separation, the film's bare levels and the dipole are that film's. The field that carries the film's band edges to the interface in the joined cell is still fitted with the search's own film. Band edges are those of the unstrained bulk crystals in HSE06, plus any spin–orbit shift, lined up by the atoms' potentials in each slab's middle, and followed to the interface along any field there. The spin–orbit shifts of SrV₂O₆ and GeO₂ are from r²SCAN in VASP.", "check_against_measurements": {"summary": "The valence offsets were compared with published measurements on 103 pairs, whatever face was measured, and the conduction offsets on 40, many of them derived from measured gaps. They were 0.91 and 0.93 eV off (root mean square). Half of the valence offsets were within 0.38 eV, but 19 missed by over 1 eV, and the worst by 3.9 eV. Sorted afterwards, those with a face that is said to be made neutral by a partly filled plane, or with a warning of a field, did no better than predicting no change, and those with a gap of over 6 eV were about 1.2 eV off. The work and the dipole are unchecked. About a fifth of the library was added after this comparison: most of its magnets, ordered alloys and semimetals, every crystal of over 24 atoms, and those with Pr, Nd or a noble gas.", "properties": {"valence offset": {"bar": "missed, with a mean error in a change of 0.92 eV, against a bar of 0.35 and 1.76 for predicting no change", "least_change_taken_as_resolved": "0.95 eV"}, "conduction offset": {"bar": "missed, with a mean error in a change of 0.70 eV, against a bar of 0.35 and 1.42 for predicting no change", "least_change_taken_as_resolved": "0.95 eV"}}}, "warnings": ["Only those faces of SrV₂O₆ that have small cells were tried, so it may have one of lower energy.", "Nothing tests how far the two crystals would react in time, or whether this interface could be grown. Other faces, endings or oxygen contents can give very different values."], "caution": "Some of these results are doubtful; see the notes after them.", "substrate": {"formula": "SrV2O6", "space_group": "Pnma", "lattice_lengths_A": [9.663, 3.646, 12.536], "face": "(001)", "cells_in_the_ending": 1, "outer_planes_before_relaxing": "O, VO₂ at 0.7 Å, SrVO at 1.2 Å, O at 2.4 Å", "on_the_relaxed_bare_face": "each element's outermost atom lies at a depth of 0.0 Å for O, 0.7 Å for V and 1.2 Å for Sr", "hse06_gap_eV": 4.19, "r2scan_rvv10_gap_without_spin_orbit_coupling_eV": 2.97, "spin_orbit_coupling_included": true, "bare_ionisation_energy_eV": 8.21, "bare_electron_affinity_eV": 4.02}, "film": {"formula": "GeO2", "space_group": "P3_121", "lattice_lengths_A": [4.927, 4.927, 5.651], "face": "(10-11)", "cells_in_the_ending": 1, "outer_planes_before_relaxing": "O, GeO at 0.9 Å, GeO₂ at 1.3 Å, GeO at 1.8 Å", "on_the_relaxed_bare_face": "each element's outermost atom lies at a depth of 0.0 Å for O and 1.1 Å for Ge", "note": "The lattice lengths are the unstrained crystal's, and the bare levels the strained film's.", "hse06_gap_eV": 5.43, "r2scan_rvv10_gap_without_spin_orbit_coupling_eV": 4.14, "spin_orbit_coupling_included": true, "bare_ionisation_energy_eV": 9.55, "bare_electron_affinity_eV": 4.12}, "fit": "2 cells of GeO₂(10-11) on 2 of SrV₂O₆(001), with [2-1-1-3] along [010], in 70.5 Å² and 216 atoms; the film is strained by +4.8% and −3.7% in the plane and +0.0% along its normal", "values": {"valence_offset_eV": -0.93, "conduction_offset_eV": 0.31, "work_of_separation_J_per_m2": 0.87, "shortest_distance_across_A": 1.77, "interface_dipole_eV": 0.42, "alignment": "straddling (type I), with the lower conduction edge in SrV₂O₆ and the higher valence edge in SrV₂O₆"}, "standard_errors": {"valence_offset_eV": 0.05, "conduction_offset_eV": 0.05, "interface_dipole_eV": 0.05}, "definitions": {"valence_offset_eV": "The film's valence edge less the substrate's.", "conduction_offset_eV": "The film's conduction edge less the substrate's.", "work_of_separation_J_per_m2": "The energy to part the interface into two relaxed slabs, with the film still strained.", "shortest_distance_across_A": "The shortest distance between an atom of the substrate and one of the film.", "interface_dipole_eV": "How far joining raises the film's levels against the substrate's, from where a common vacuum level puts them.", "standard_errors": "Rough allowances for tied endings, a field in a slab, charge in r²SCAN's bands or a semimetal's gap on the k-mesh. They aren't statistical, and leave out the method's own error."}, "search": ["the learned potential PET-MAD, with D3's dispersion, relaxed 32 placings, and has a work of separation of 1.03 J/m² for this one, against its own bare slabs", "SrV₂O₆ ends, before relaxing and in one cell of its face, in O, VO₂ at 0.7 Å, SrVO at 1.2 Å, O at 2.4 Å", "GeO₂ ends, before relaxing and in one cell of its face, in O, GeO at 0.9 Å, GeO₂ at 1.3 Å, GeO at 1.8 Å", "GeO₂ is chiral, and the search may have laid it in either hand"], "other_endings": [], "bonding": "shortest distance across 1.77 Å (Ge–O, the film's atom first); contacts within 1.17 times their covalent radii and 0.7 Å of both atoms' shortest: Ge–O 2.8 per nm² at 1.77–1.79 Å, O–V 1.4 per nm² at 1.80 Å, O–Sr 4.3 per nm² at 2.36–2.87 Å", "structure": {"cell_A": [[-7.292, 0.0, 0.0], [-3.646, -9.663, 0.0], [0.0, 0.0, 51.84]], "symbols": "O O V O O Sr V O O O O V Sr O O V O O O O V O O Sr V O O O O V Sr O O V O O O O V O O Sr V O O O O V Sr O O V O O O O V O O Sr V O O O O V Sr O O V O O O O V O O Sr V O O O O V Sr O O V O O O O V O O Sr V O O O O V Sr O O V O O O O Ge O Ge O Ge O O O O Ge O Ge O Ge O O O O Ge O Ge O Ge O O O O Ge O Ge O Ge O O O O Ge O Ge O Ge O O O O Ge O Ge O Ge O O O O Ge O Ge O Ge O O O O Ge O Ge O Ge O O O O Ge O Ge O Ge O O O O Ge O Ge O Ge O O O O Ge O Ge O Ge O O O O Ge O Ge O Ge O O", "substrate_atoms": 108, "positions_from_the_learned_potential_A": [[-6.38, -3.91, 6.62], [-4.56, -1.82, 7.02], [-6.38, -2.41, 7.33], [-6.38, -0.29, 7.35], [-4.55, -7.94, 7.39], [-6.38, -6.16, 7.81], [-4.55, -9.6, 7.77], [-6.38, -2.7, 8.92], [-4.56, -5.14, 9.27], [-4.55, -0.17, 9.4], [-6.38, -7.54, 9.82], [-4.56, -4.8, 10.89], [-6.38, -1.24, 10.93], [-4.56, -3.16, 11.13], [-6.38, -5.14, 11.36], [-6.38, -7.19, 11.39], [-4.56, -6.7, 11.68], [-6.38, -8.67, 12.2], [-4.56, -1.0, 12.75], [-6.38, -2.95, 13.3], [-4.56, -2.47, 13.59], [-4.56, -4.52, 13.59], [-6.38, -6.52, 13.8], [-4.56, -8.39, 13.99], [-6.38, -4.86, 14.06], [-4.56, -2.1, 15.17], [-6.38, -9.4, 15.54], [-6.38, -4.57, 15.68], [-4.56, -6.93, 16.05], [-6.38, -0.03, 17.16], [-4.56, -3.56, 17.23], [-6.38, -1.68, 17.42], [-4.56, -9.35, 17.63], [-4.56, -7.3, 17.63], [-6.38, -7.78, 17.92], [-4.56, -5.83, 18.46], [-6.38, -3.83, 19.02], [-4.56, -1.91, 19.62], [-6.41, -2.36, 19.85], [-6.37, -0.3, 19.81], [-4.54, -7.95, 20.1], [-6.39, -6.19, 20.28], [-4.57, -9.63, 20.23], [-6.58, -2.62, 21.43], [-4.59, -5.0, 21.45], [-4.56, -0.26, 21.92], [-6.57, -7.76, 22.8], [-4.49, -4.54, 23.04], [-6.45, -0.94, 23.49], [-4.62, -2.92, 23.13], [-6.22, -4.77, 23.73], [-5.63, -7.73, 24.12], [-4.37, -6.51, 23.86], [-4.92, -9.23, 24.3], [-2.73, -3.91, 6.62], [-0.91, -1.82, 7.02], [-2.73, -2.41, 7.33], [-2.73, -0.29, 7.35], [-8.2, -7.94, 7.39], [-2.73, -6.16, 7.81], [-8.2, -9.6, 7.77], [-2.73, -2.7, 8.92], [-8.2, -5.14, 9.27], [-0.91, -0.17, 9.4], [-10.02, -7.54, 9.82], [-8.2, -4.8, 10.89], [-2.73, -1.24, 10.93], [-8.2, -3.16, 11.13], [-2.73, -5.14, 11.36], [-2.74, -7.19, 11.39], [-8.2, -6.7, 11.68], [-10.03, -8.67, 12.2], [-0.91, -1.0, 12.75], [-2.73, -2.95, 13.3], [-8.2, -2.47, 13.59], [-8.2, -4.52, 13.59], [-2.73, -6.52, 13.8], [-8.2, -8.39, 13.99], [-2.73, -4.86, 14.06], [-0.91, -2.1, 15.17], [-10.03, -9.4, 15.54], [-2.73, -4.57, 15.68], [-8.2, -6.93, 16.05], [-2.73, -0.03, 17.16], [-8.2, -3.56, 17.23], [-2.73, -1.68, 17.42], [-8.2, -9.35, 17.63], [-8.2, -7.3, 17.63], [-10.03, -7.78, 17.92], [-8.2, -5.83, 18.46], [-2.73, -3.83, 19.02], [-0.92, -1.86, 19.45], [-2.71, -2.35, 19.84], [-2.75, -0.3, 19.79], [-8.2, -7.99, 20.06], [-2.71, -6.07, 20.21], [-8.21, -9.64, 20.3], [-2.55, -2.67, 21.41], [-8.05, -4.97, 21.81], [-0.95, -0.33, 21.81], [-9.65, -7.41, 22.36], [-7.89, -4.65, 23.41], [-2.85, -1.37, 23.61], [-8.11, -2.98, 24.4], [-2.78, -4.8, 23.52], [-2.55, -6.75, 23.8], [-8.29, -6.03, 24.36], [-9.7, -8.13, 24.93], [-6.04, -4.29, 45.22], [-7.31, -1.7, 44.56], [-5.22, -7.4, 43.14], [-2.63, -3.86, 43.97], [-6.42, -3.16, 44.08], [-2.61, -1.07, 43.37], [-0.9, -0.71, 43.5], [-6.91, -7.23, 43.07], [-7.35, -3.65, 42.59], [-0.39, -0.8, 41.8], [-3.22, -2.99, 41.2], [-6.67, -3.7, 41.01], [-5.65, -5.13, 40.74], [-2.29, -4.46, 40.55], [-5.87, -2.34, 40.27], [-6.04, -6.7, 40.12], [-8.09, -3.84, 39.97], [-1.25, -0.35, 39.19], [-5.53, -7.01, 38.49], [-6.47, -4.52, 37.72], [-0.75, -0.38, 37.51], [-7.02, -1.79, 37.27], [-5.58, -5.91, 37.14], [-1.81, -3.74, 36.97], [-7.4, -3.4, 36.75], [-2.2, -0.55, 36.56], [-6.3, -6.72, 35.78], [-6.93, -3.72, 35.09], [-0.58, -1.23, 34.31], [-5.8, -6.75, 34.11], [-2.95, -3.32, 33.86], [-6.99, -2.62, 33.74], [-5.04, -5.28, 33.56], [-1.51, -0.11, 33.34], [-7.25, -6.92, 33.16], [-7.71, -3.42, 32.37], [-1.05, -0.42, 31.68], [-5.61, -7.64, 30.83], [-7.16, -3.49, 30.72], [-6.12, -4.89, 30.5], [-2.87, -4.16, 30.33], [-6.39, -2.03, 30.16], [-6.55, -6.48, 29.93], [-8.57, -3.74, 29.73], [-1.76, -0.33, 29.0], [-6.13, -6.72, 28.27], [-7.05, -4.48, 26.8], [-1.22, -0.36, 27.35], [-7.46, -1.71, 26.9], [-6.09, -5.93, 26.73], [-2.39, -3.58, 26.68], [-8.04, -3.21, 26.19], [-4.49, -5.33, 26.32], [-6.47, -7.21, 25.62], [-7.86, -9.12, 45.22], [-9.13, -6.53, 44.56], [-3.4, -2.57, 43.14], [-4.45, -8.69, 43.97], [-8.24, -7.99, 44.08], [-4.43, -5.91, 43.37], [-2.72, -5.54, 43.5], [-5.09, -2.4, 43.07], [-9.17, -8.48, 42.59], [-2.22, -5.63, 41.8], [-5.04, -7.82, 41.2], [-8.5, -8.53, 41.01], [-3.83, -0.3, 40.74], [-4.12, -9.3, 40.55], [-7.69, -7.17, 40.27], [-4.22, -1.87, 40.12], [-9.91, -8.67, 39.97], [-3.07, -5.18, 39.19], [-3.7, -2.18, 38.49], [-8.29, -9.35, 37.72], [-2.57, -5.22, 37.51], [-8.84, -6.62, 37.27], [-3.76, -1.08, 37.14], [-3.63, -8.58, 36.97], [-9.22, -8.24, 36.75], [-4.02, -5.38, 36.56], [-4.48, -1.89, 35.78], [-8.76, -8.55, 35.09], [-2.41, -6.06, 34.31], [-3.98, -1.92, 34.11], [-4.78, -8.16, 33.86], [-8.81, -7.45, 33.74], [-3.21, -0.45, 33.56], [-3.33, -4.94, 33.34], [-5.43, -2.08, 33.16], [-9.53, -8.26, 32.37], [-2.87, -5.26, 31.68], [-3.72, -2.72, 30.83], [-8.99, -8.33, 30.71], [-4.32, -0.05, 30.43], [-4.72, -9.04, 30.3], [-8.24, -6.85, 30.18], [-4.71, -1.66, 29.86], [-10.44, -8.53, 29.75], [-3.66, -4.92, 28.97], [-4.38, -1.99, 28.17], [-8.58, -9.06, 27.47], [-3.11, -5.03, 27.33], [-9.34, -6.41, 27.17], [-4.31, -0.9, 26.79], [-4.1, -8.49, 27.05], [-9.74, -8.04, 26.7], [-2.61, -0.65, 26.35], [-4.9, -1.29, 25.25]], "relaxed_positions_A": [[-6.38, -3.91, 6.62], [-4.56, -1.82, 7.02], [-6.38, -2.41, 7.33], [-6.38, -0.29, 7.35], [-4.55, -7.94, 7.39], [-6.38, -6.16, 7.81], [-4.55, -9.6, 7.77], [-6.38, -2.7, 8.92], [-4.56, -5.14, 9.27], [-4.55, -0.17, 9.4], [-6.38, -7.54, 9.82], [-4.56, -4.8, 10.89], [-6.38, -1.24, 10.93], [-4.56, -3.16, 11.13], [-6.38, -5.14, 11.36], [-6.38, -7.19, 11.39], [-4.56, -6.7, 11.68], [-6.38, -8.67, 12.2], [-4.56, -1.0, 12.75], [-6.38, -2.95, 13.3], [-4.56, -2.47, 13.59], [-4.56, -4.52, 13.59], [-6.38, -6.52, 13.8], [-4.56, -8.39, 13.99], [-6.38, -4.86, 14.06], [-4.56, -2.1, 15.17], [-6.38, -9.4, 15.54], [-6.38, -4.57, 15.68], [-4.56, -6.93, 16.05], [-6.38, -0.03, 17.16], [-4.56, -3.56, 17.23], [-6.38, -1.68, 17.42], [-4.56, -9.35, 17.63], [-4.56, -7.3, 17.63], [-6.38, -7.78, 17.92], [-4.56, -5.83, 18.46], [-6.38, -3.83, 19.02], [-4.56, -1.92, 19.63], [-6.41, -2.36, 19.85], [-6.38, -0.3, 19.79], [-4.55, -7.95, 20.09], [-6.39, -6.16, 20.25], [-4.57, -9.62, 20.23], [-6.58, -2.63, 21.43], [-4.59, -5.0, 21.45], [-4.61, -0.26, 21.9], [-6.63, -8.02, 22.97], [-4.5, -4.53, 23.04], [-6.46, -0.97, 23.51], [-4.59, -2.91, 23.12], [-6.2, -4.77, 23.75], [-5.61, -7.83, 24.21], [-4.4, -6.6, 23.79], [-4.84, -9.3, 24.42], [-2.73, -3.91, 6.62], [-0.91, -1.82, 7.02], [-2.73, -2.41, 7.33], [-2.73, -0.29, 7.35], [-8.2, -7.94, 7.39], [-2.73, -6.16, 7.81], [-8.2, -9.6, 7.77], [-2.73, -2.7, 8.92], [-8.2, -5.14, 9.27], [-0.91, -0.17, 9.4], [-10.02, -7.54, 9.82], [-8.2, -4.8, 10.89], [-2.73, -1.24, 10.93], [-8.2, -3.16, 11.13], [-2.73, -5.14, 11.36], [-2.74, -7.19, 11.39], [-8.2, -6.7, 11.68], [-10.03, -8.67, 12.2], [-0.91, -1.0, 12.75], [-2.73, -2.95, 13.3], [-8.2, -2.47, 13.59], [-8.2, -4.52, 13.59], [-2.73, -6.52, 13.8], [-8.2, -8.39, 13.99], [-2.73, -4.86, 14.06], [-0.91, -2.1, 15.17], [-10.03, -9.4, 15.54], [-2.73, -4.57, 15.68], [-8.2, -6.93, 16.05], [-2.73, -0.03, 17.16], [-8.2, -3.56, 17.23], [-2.73, -1.68, 17.42], [-8.2, -9.35, 17.63], [-8.2, -7.3, 17.63], [-10.03, -7.78, 17.92], [-8.2, -5.83, 18.46], [-2.73, -3.83, 19.02], [-0.92, -1.87, 19.45], [-2.71, -2.36, 19.85], [-2.75, -0.31, 19.8], [-8.19, -7.98, 20.05], [-2.71, -6.07, 20.22], [-8.22, -9.64, 20.29], [-2.55, -2.67, 21.42], [-8.05, -5.0, 21.8], [-0.94, -0.29, 21.82], [-9.63, -7.43, 22.35], [-7.88, -4.66, 23.41], [-2.87, -1.26, 23.57], [-8.12, -3.0, 24.4], [-2.8, -4.85, 23.55], [-2.56, -6.77, 23.78], [-8.26, -6.05, 24.34], [-9.67, -8.14, 24.93], [-6.05, -4.28, 45.2], [-7.31, -1.69, 44.55], [-5.23, -7.39, 43.12], [-2.64, -3.86, 43.95], [-6.43, -3.15, 44.07], [-2.62, -1.07, 43.35], [-0.91, -0.7, 43.48], [-6.92, -7.23, 43.06], [-7.35, -3.64, 42.57], [-0.4, -0.8, 41.79], [-3.22, -2.98, 41.18], [-6.68, -3.7, 40.99], [-5.66, -5.12, 40.73], [-2.3, -4.46, 40.54], [-5.87, -2.33, 40.25], [-6.05, -6.7, 40.11], [-8.09, -3.83, 39.95], [-1.26, -0.34, 39.17], [-5.53, -7.0, 38.48], [-6.48, -4.51, 37.7], [-0.75, -0.38, 37.49], [-7.02, -1.78, 37.25], [-5.59, -5.9, 37.12], [-1.81, -3.74, 36.95], [-7.4, -3.4, 36.73], [-2.21, -0.54, 36.55], [-6.31, -6.71, 35.76], [-6.94, -3.71, 35.07], [-0.59, -1.22, 34.3], [-5.81, -6.75, 34.09], [-2.96, -3.32, 33.85], [-6.99, -2.61, 33.72], [-5.04, -5.27, 33.55], [-1.52, -0.1, 33.33], [-7.26, -6.91, 33.14], [-7.72, -3.42, 32.36], [-1.05, -0.42, 31.66], [-5.6, -7.62, 30.84], [-7.16, -3.47, 30.7], [-6.12, -4.87, 30.52], [-2.88, -4.15, 30.31], [-6.39, -2.01, 30.16], [-6.54, -6.46, 29.94], [-8.57, -3.74, 29.72], [-1.75, -0.33, 28.99], [-6.11, -6.7, 28.28], [-7.03, -4.46, 26.8], [-1.22, -0.34, 27.32], [-7.46, -1.69, 26.88], [-6.08, -5.92, 26.73], [-2.38, -3.57, 26.69], [-8.04, -3.2, 26.18], [-4.48, -5.34, 26.31], [-6.47, -7.24, 25.67], [-7.87, -9.11, 45.2], [-9.14, -6.52, 44.55], [-3.41, -2.56, 43.12], [-4.46, -8.69, 43.95], [-8.25, -7.98, 44.07], [-4.44, -5.9, 43.35], [-2.73, -5.54, 43.48], [-5.09, -2.39, 43.06], [-9.18, -8.48, 42.57], [-2.22, -5.63, 41.79], [-5.04, -7.82, 41.18], [-8.5, -8.53, 40.99], [-3.84, -0.29, 40.73], [-4.12, -9.29, 40.54], [-7.7, -7.16, 40.25], [-4.22, -1.86, 40.11], [-9.92, -8.66, 39.95], [-3.08, -5.17, 39.17], [-3.71, -2.17, 38.48], [-8.3, -9.34, 37.7], [-2.58, -5.21, 37.49], [-8.85, -6.61, 37.25], [-3.76, -1.07, 37.12], [-3.64, -8.57, 36.95], [-9.23, -8.23, 36.73], [-4.03, -5.37, 36.55], [-4.49, -1.88, 35.76], [-8.76, -8.54, 35.07], [-2.41, -6.05, 34.3], [-3.98, -1.92, 34.09], [-4.78, -8.15, 33.85], [-8.82, -7.44, 33.72], [-3.22, -0.44, 33.55], [-3.34, -4.94, 33.33], [-5.44, -2.08, 33.14], [-9.54, -8.25, 32.36], [-2.88, -5.25, 31.66], [-3.71, -2.71, 30.83], [-8.99, -8.32, 30.69], [-4.31, -0.04, 30.44], [-4.72, -9.03, 30.28], [-8.23, -6.83, 30.18], [-4.7, -1.65, 29.86], [-10.43, -8.52, 29.74], [-3.66, -4.93, 28.96], [-4.38, -2.0, 28.18], [-8.59, -9.07, 27.49], [-3.1, -5.03, 27.32], [-9.32, -6.41, 27.17], [-4.32, -0.92, 26.8], [-4.09, -8.46, 27.07], [-9.73, -8.04, 26.7], [-2.63, -0.64, 26.36], [-4.91, -1.32, 25.26]], "largest_force_eV_per_A": 0.052}, "notes_on_the_results": {"warnings": ["The slab of GeO₂ carries a field, by which its levels are put 0.36 eV higher at the interface than in its middle. The values are less sure for that.", "Alone, the slab of GeO₂ has states deep in its gap, as a face that isn't fully reconstructed does. Its bare levels, the dipole and the work may therefore be far from a real surface's, and so may the line-up where the crystals hardly bond.", "The joined cell has rearranged, moving an atom of O in SrV₂O₆ by 1.7 Å, and another search could end elsewhere.", "Alone, the slab of GeO₂ has rearranged, moving an atom of O by 2.0 Å. Its bare levels are that slab's, and the work is measured against it.", "The joined cell is the search's own, and wasn't started again from the lower bare film, so it may not be the lowest. A lower one would have a higher work, and could have another line-up and dipole.", "The comparison with measurements had each search's own bare slabs and joined cell, so it doesn't test a work that is found this way."]}, "run_times": ["structure search with the learned potential PET-MAD and D3 (216 atoms): 552 s on 16 vCPUs (AMD EPYC).", "r²SCAN+rVV10 potentials and edges of a bulk crystal in our DFT code, 2 runs (9 to 36 atoms): 4 to 26 s each on 16 vCPUs (AMD EPYC, Intel Xeon).", "HSE06 band edges of a bulk crystal in our DFT code (36 atoms): 17 s on 60 vCPUs (AMD EPYC).", "HSE06 band edges of a bulk crystal in our DFT code (9 atoms): 9 s on 16 vCPUs (AMD EPYC).", "r²SCAN+rVV10 relaxation of a slab in our DFT code, 3 runs (108 to 216 atoms): 65 to 1,424 s each on 16 vCPUs (AMD EPYC, Intel Xeon).", "r²SCAN+rVV10 single point of a slab in our DFT code, 3 runs (108 to 216 atoms): 88 to 430 s each on 16 vCPUs (AMD EPYC, Intel Xeon).", "r²SCAN+rVV10 relaxation of the film that starts from the table's slab in our DFT code (108 atoms): 201 s on 16 vCPUs (Intel Xeon).", "r²SCAN+rVV10 single point of the film that starts from the table's slab in our DFT code (108 atoms): 70 s on 16 vCPUs (Intel Xeon).", "HSE06 band edges of SrV₂O₆, at listed points and over the zone, in our DFT code (36 atoms): 31 s on 16 vCPUs (AMD EPYC).", "HSE06 band edges of GeO₂, at listed points and over the zone, in our DFT code (9 atoms): 12 s on 16 vCPUs (Intel Xeon)."]}